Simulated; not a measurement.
{"series": "N replaced by 3 F (1/6 for each (1×1) cell), on bare (10-10) faces of the class: nitride", "what_changes": "the material, and with it the slab's cell and thickness", "about": "These values are gathered from the members' own records, and the series may have further members that aren't given here. A pair of members is compared in the methods that have both. The methods disagree on it if two put it in opposite orders, each by more than any stated margin, and it's otherwise too close to tell if one is within that margin. Signs are counted likewise. A percentage is null where the mean size is within the margin. Agreement between methods doesn't show that they're right.", "quantities": [{"quantity": "the mean energy of N(surface) + 3 HF(g) → 3 F(surface) + NH₃(g), in eV", "methods_and_checks": ["r²SCAN+rVV10, on the lowest structures that a search on learned potentials and DFT's relaxations found. A mean or a change counts from the starting surface. RPBE, rev-vdW-DF2 and HSE06 are single points on the r²SCAN+rVV10 structures and lattice, and of those only rev-vdW-DF2 has dispersion. The cell keeps the untreated lattice, so a modified layer can be strained. Energies have no zero-point, thermal or spin–orbit terms, and none is a barrier. These values haven't been checked against measurements."], "members": [{"member": "bare AlN(10-10), at 1.1 per nm²", "note": "The added atoms lie on the surface, and break none of its back bonds. New bonds among the surface's own atoms: 1 Al–N.", "r²SCAN+rVV10": -7.07, "RPBE": -6.22, "rev-vdW-DF2": -6.53, "HSE06": -6.65}, {"member": "bare GaN(10-10), at 1.0 per nm²", "note": "The added atoms lie on the surface, and break none of its back bonds. New bonds among the surface's own atoms: 1 Ga–N.", "r²SCAN+rVV10": -4.31, "RPBE": -3.62, "rev-vdW-DF2": -3.8, "HSE06": -3.98}], "agreement": {"margin": 0.03, "all methods": {"on_each_member's_sign": {"agree": 2, "disagree": 0}, "on_each_pair's_order": {"agree": 1, "disagree": 0}}, "RPBE against r²SCAN+rVV10": {"on_each_member's_sign": {"agree": 2, "disagree": 0}, "on_each_pair's_order": {"agree": 1, "disagree": 0}, "mean_difference": 0.77, "mean_absolute_difference_as_percent_of_the_mean_size": 13.5, "mean_absolute_difference_in_changes_between_members_as_percent_of_their_mean_size": 5.8}, "rev-vdW-DF2 against r²SCAN+rVV10": {"on_each_member's_sign": {"agree": 2, "disagree": 0}, "on_each_pair's_order": {"agree": 1, "disagree": 0}, "mean_difference": 0.525, "mean_absolute_difference_as_percent_of_the_mean_size": 9.2, "mean_absolute_difference_in_changes_between_members_as_percent_of_their_mean_size": 1.1}, "HSE06 against r²SCAN+rVV10": {"on_each_member's_sign": {"agree": 2, "disagree": 0}, "on_each_pair's_order": {"agree": 1, "disagree": 0}, "mean_difference": 0.375, "mean_absolute_difference_as_percent_of_the_mean_size": 6.6, "mean_absolute_difference_in_changes_between_members_as_percent_of_their_mean_size": 3.3}}}, {"quantity": "the rise of the vacuum level over the slab's inside, in eV", "methods_and_checks": ["r²SCAN+rVV10, on the lowest structures that a search on learned potentials and DFT's relaxations found. A mean or a change counts from the starting surface. RPBE, rev-vdW-DF2 and HSE06 are single points on the r²SCAN+rVV10 structures and lattice, and of those only rev-vdW-DF2 has dispersion. The cell keeps the untreated lattice, so a modified layer can be strained. Energies have no zero-point, thermal or spin–orbit terms, and none is a barrier. These values haven't been checked against measurements."], "members": [{"member": "bare AlN(10-10), at 1.1 per nm²", "r²SCAN+rVV10": 1.21, "RPBE": 1.19, "rev-vdW-DF2": 1.16, "HSE06": 1.28}, {"member": "bare GaN(10-10), at 1.0 per nm²", "r²SCAN+rVV10": 1.27, "RPBE": 1.26, "rev-vdW-DF2": 1.23, "HSE06": 1.36}], "agreement": {"margin": 0.03, "all methods": {"on_each_member's_sign": {"agree": 2, "disagree": 0}, "on_each_pair's_order": {"agree": 1, "disagree": 0}}, "RPBE against r²SCAN+rVV10": {"on_each_member's_sign": {"agree": 2, "disagree": 0}, "on_each_pair's_order": {"agree": 1, "disagree": 0}, "mean_difference": -0.015, "mean_absolute_difference_as_percent_of_the_mean_size": 1.2, "mean_absolute_difference_in_changes_between_members_as_percent_of_their_mean_size": 16.7}, "rev-vdW-DF2 against r²SCAN+rVV10": {"on_each_member's_sign": {"agree": 2, "disagree": 0}, "on_each_pair's_order": {"agree": 1, "disagree": 0}, "mean_difference": -0.045, "mean_absolute_difference_as_percent_of_the_mean_size": 3.6, "mean_absolute_difference_in_changes_between_members_as_percent_of_their_mean_size": 16.7}, "HSE06 against r²SCAN+rVV10": {"on_each_member's_sign": {"agree": 2, "disagree": 0}, "on_each_pair's_order": {"agree": 1, "disagree": 0}, "mean_difference": 0.08, "mean_absolute_difference_as_percent_of_the_mean_size": 6.5, "mean_absolute_difference_in_changes_between_members_as_percent_of_their_mean_size": 33.3}}}]}